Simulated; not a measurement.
{"formula": "GdPa2O6", "space_group": "Immm", "property": "band gap", "method": {"name": "HSE06, without phonons or spin–orbit coupling", "program": "dft", "known_error": "In our tests HSE06 and r²SCAN disagreed on which magnets are half-metals, as on Co₂MnSi and Co₂FeSi, and we have no test of one spin's gap against measurement."}, "notes": ["HSE06 exaggerates a metal's splitting of the spins, and can make a half-metal of one that really has no such gap, or no moments.", "The calculation keeps the crystal's symmetry, so it could miss a gap that needs orbitals or charges to order, or atoms to pair.", "The remaining notes are on the crystal's structure and ground state.", "Few compounds of Pa have been made, so a missing competing phase is likelier than usual.", "A partly filled 5f shell has several states in r²SCAN, and a calculation can end in one that is up to 0.1 eV per atom above the lowest, with another gap and another ranking of the magnetic orders.", "r²SCAN can give a metal moments that are too large, or that the real one lacks, and can choose the wrong order."], "caution": "The crystal's structure or ground state is in some doubt; see the notes after the results.", "values": {"band_gap_eV": 0.0, "gap_of_one_spin_eV": 5.11}, "structure": {"cell": {"a": 3.865, "b": 5.439, "c": 11.429}, "sites": [["Gd", "2a", 0, 0, 0], ["Pa", "4i", 0, 0, 0.3349], ["O", "4h", 0, 0.2406, 0.5], ["O", "8l", 0, 0.2545, 0.171]], "relaxed_in": "r²SCAN", "starting_structure": "a guess, made by putting other elements into another crystal's structure, and relaxing or resizing it with learned potentials"}, "ground_state": {"method": "r²SCAN", "program": "dft", "energy_above_hull_meV_per_atom": 0, "band_gap_eV": 0.0, "band_gap_with_spin_orbit_eV": 0.0, "magnetic_order": "ferrimagnetic", "kind_of_order_is_decided_in_this_method": false}, "notes_on_the_results": {"notes": ["It is a half-metal in HSE06: the majority spin has a gap of 5.11 eV, with the Fermi level about 4.4 eV above the gap's lower edge.", "In r²SCAN it is a half-metal too.", "The remaining notes are on the crystal's structure and ground state.", "The ground state's moments on protactinium are the spins alone, without the orbital moments that spin–orbit coupling brings. The real moments on protactinium, and their order, may be quite different, or they may vanish.", "The magnetic order is undecided, since the lowest states are too close to rank with confidence.", "r²SCAN puts the filled 5f levels of protactinium too high and the empty ones too low, which can close a gap, and then makes its magnetic order unreliable. Such salts are usually insulators, so the real crystal may well have a gap.", "Spin–orbit coupling takes the ground state's density of states at the Fermi level from 0.36 to 0.66 per eV per atom. So large a change may come from a sharp peak, and is then unreliable."]}, "run_times": {"this_property": ["HSE06 single point with band energies, 2 runs (9 atoms, 135 k-points, bands at 12 k-points, spin-polarised): 9.5 to 14 min each on 16 vCPUs (Intel Xeon).", "PBEsol+U single point, 2 runs (9 atoms, 32 k-points, spin-polarised): 18 to 23 s each on 4 vCPUs (Intel Xeon).", "PBEsol+U search for the lowest filling of the orbitals (9 atoms, 32 k-points, spin-polarised, light settings): 79 s on 4 vCPUs (Intel Xeon).", "Together these used 6.4 vCPU-hours."]}}